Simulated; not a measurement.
{"series": "Ordered monolayers: R = undec-10-enyl; bare Mo(110); 4.77 molecules per nm²", "what_changes": "the head", "about": "These values are gathered from the members' own records, and the series may have further members that aren't given here. A pair of members is compared in the methods that have both. The methods disagree on it if two put it in opposite orders, each by more than any stated margin, and it's otherwise too close to tell if one is within that margin. Signs are counted likewise. A percentage is null where the mean size is within the margin. Agreement between methods doesn't show that they're right.", "quantities": [{"quantity": "the energy of the equation, per molecule, in eV", "methods_and_checks": ["Plane-wave PAW DFT in VASP 6.6.1, at 0 K with no vibrations. rev-vdW-DF2 relaxed the structures, and r²SCAN+rVV10, optB88-vdW and BEEF-vdW are single points on those. These calculations missed our marks against measured monolayers, as their changes of work function are off by 69 to 87%, mostly too negative, and their energies are unchecked. A second, harder search of 55 random layers found a packing over 0.1 eV lower for 3 of them, by up to 0.3 eV (16%). It moved their changes of work function, which depend strongly on the packing, by about 0.14 eV (12%) on average, and by up to 1.6 eV."], "members": [{"member": "R–COOH → RCOO* + ½ H₂", "note": "A carboxylate has bent over, and binds through its carbon too, with two single C–O bonds. Its dipole is unlike the upright form's.", "rev-vdW-DF2": -3.13, "r²SCAN+rVV10": -3.3, "optB88-vdW": -3.52, "BEEF-vdW": -2.34}, {"member": "R–PO(OH)₂ → RPO₃H* + ½ H₂", "rev-vdW-DF2": -3.7, "r²SCAN+rVV10": -3.96, "optB88-vdW": -4.16, "BEEF-vdW": -2.99}, {"member": "R–SH → RS* + ½ H₂", "rev-vdW-DF2": -3.3, "r²SCAN+rVV10": -3.51, "optB88-vdW": -3.59, "BEEF-vdW": -2.84}], "agreement": {"margin": 0.1, "all methods": {"on_each_member's_sign": {"agree": 3, "disagree": 0}, "on_each_pair's_order": {"agree": 2, "disagree": 0, "too_close_to_tell": 1}}, "r²SCAN+rVV10 against rev-vdW-DF2": {"on_each_member's_sign": {"agree": 3, "disagree": 0}, "on_each_pair's_order": {"agree": 3, "disagree": 0}, "mean_difference": -0.213, "mean_absolute_difference_as_percent_of_the_mean_size": 6.3, "mean_absolute_difference_in_changes_between_members_as_percent_of_their_mean_size": 15.8}, "optB88-vdW against rev-vdW-DF2": {"on_each_member's_sign": {"agree": 3, "disagree": 0}, "on_each_pair's_order": {"agree": 2, "disagree": 0, "too_close_to_tell": 1}, "mean_difference": -0.38, "mean_absolute_difference_as_percent_of_the_mean_size": 11.3, "mean_absolute_difference_in_changes_between_members_as_percent_of_their_mean_size": 29.8}, "BEEF-vdW against rev-vdW-DF2": {"on_each_member's_sign": {"agree": 3, "disagree": 0}, "on_each_pair's_order": {"agree": 3, "disagree": 0}, "mean_difference": 0.653, "mean_absolute_difference_as_percent_of_the_mean_size": 19.3, "mean_absolute_difference_in_changes_between_members_as_percent_of_their_mean_size": 57.9}}}, {"quantity": "the change of work function, in eV", "methods_and_checks": ["Plane-wave PAW DFT in VASP 6.6.1, at 0 K with no vibrations. rev-vdW-DF2 relaxed the structures, and r²SCAN+rVV10, optB88-vdW and BEEF-vdW are single points on those. These calculations missed our marks against measured monolayers, as their changes of work function are off by 69 to 87%, mostly too negative, and their energies are unchecked. A second, harder search of 55 random layers found a packing over 0.1 eV lower for 3 of them, by up to 0.3 eV (16%). It moved their changes of work function, which depend strongly on the packing, by about 0.14 eV (12%) on average, and by up to 1.6 eV."], "members": [{"member": "R–COOH → RCOO* + ½ H₂", "note": "A carboxylate has bent over, and binds through its carbon too, with two single C–O bonds. Its dipole is unlike the upright form's.", "rev-vdW-DF2": -0.54, "r²SCAN+rVV10": -0.56, "optB88-vdW": -0.47, "BEEF-vdW": -0.35}, {"member": "R–PO(OH)₂ → RPO₃H* + ½ H₂", "rev-vdW-DF2": -2.38, "r²SCAN+rVV10": -2.43, "optB88-vdW": -2.35, "BEEF-vdW": -2.2}, {"member": "R–SH → RS* + ½ H₂", "rev-vdW-DF2": -1.7, "r²SCAN+rVV10": -1.76, "optB88-vdW": -1.65, "BEEF-vdW": -1.53}], "agreement": {"margin": 0.3, "all methods": {"on_each_member's_sign": {"agree": 3, "disagree": 0}, "on_each_pair's_order": {"agree": 3, "disagree": 0}}, "r²SCAN+rVV10 against rev-vdW-DF2": {"on_each_member's_sign": {"agree": 3, "disagree": 0}, "on_each_pair's_order": {"agree": 3, "disagree": 0}, "mean_difference": -0.0433, "mean_absolute_difference_as_percent_of_the_mean_size": 2.8, "mean_absolute_difference_in_changes_between_members_as_percent_of_their_mean_size": 2.2}, "optB88-vdW against rev-vdW-DF2": {"on_each_member's_sign": {"agree": 3, "disagree": 0}, "on_each_pair's_order": {"agree": 3, "disagree": 0}, "mean_difference": 0.05, "mean_absolute_difference_as_percent_of_the_mean_size": 3.2, "mean_absolute_difference_in_changes_between_members_as_percent_of_their_mean_size": 2.2}, "BEEF-vdW against rev-vdW-DF2": {"on_each_member's_sign": {"agree": 3, "disagree": 0}, "on_each_pair's_order": {"agree": 3, "disagree": 0}, "mean_difference": 0.18, "mean_absolute_difference_as_percent_of_the_mean_size": 11.7, "mean_absolute_difference_in_changes_between_members_as_percent_of_their_mean_size": 1.1}}}]}